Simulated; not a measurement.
{"property": "local vibrational modes of a defect", "host": "α-quartz SiO₂", "formula": "SiO2", "defect": "P on a site of Si", "symbol": "P_Si", "charge": "+1", "space_group_of_the_host": "P3_221", "series": ["Local modes of an atom on a site of Si in α-quartz SiO₂", "Local modes of P_Si in α-quartz SiO₂, by charge", "Local modes of P_Si(+1) across hosts"], "method": "Every value is calculated by DFT, and not measured, in the plane-wave PAW program VASP 6.6.1, and is in the meta-GGA r²SCAN unless it's under another method's name. The cell has 72 sites, on the lattice of r²SCAN in our DFT code, with one mean-value k-point, a cutoff of 500 eV and the PAW files O_GW_new, P_GW and Si. Its charge has a uniform background, and its forces no correction for that. Each run began with a rough one in PBEsol, from neutral atoms, whose mismatch in charge can set off a BRMIX warning there. The form and spin that it starts from were the lowest at this charge in HSE06, in a search of many sites, shapes and spins in our DFT code, on an earlier build, in which this charge is stable for some Fermi levels. That leaves out states whose carrier spreads into the host's bands. Such a search misses a lower form in about 4% of cases. r²SCAN relaxed that start, and moved the light atom (P#1) by ±0.02 Å along three axes. The other force constants began as the perfect supercell's in r²SCAN, with guessed springs for new bonds. Those that a local mode needs were then calculated, by further moves along it, until at least 95% of it lay along calculated moves. That analysis is by our own code. To compare methods, the screened hybrid HSE06 and the GGAs PBEsol and RPBE were each set to relax the defect in that cell, and to move one light atom there along its stiffest axis. All keep that one lattice. Each method's own would change its values. There is no dispersion term, spin–orbit coupling, temperature or zero-point expansion of the lattice.", "lab_check": "For modes of heavier atoms, r²SCAN passed a check against 45 measured lines in semiconductors, with none in an oxide. It found no mode for one. Its harmonic values of the rest were 2.0% off on average and 9% at worst, and its changes between defects in one host were 8% off, with the right sign in 269 of the 270 that were over 3%. HSE06 was about 2% off, and PBEsol and RPBE 3 to 4% too low. Over both H and heavier atoms, 45 isotope shifts were 4.6% off. Most of the measured lines were read in abstracts, reviews and tables, and no mode in a gap of the host's bands was among them.", "known_error": "In 95 defects in oxides, nitrides and other crystals with wide gaps, a cell of about twice this size changed local modes by 0.5% on average and 2.6% at most, but for one that relaxed otherwise. A 2×2×2 k-mesh changed those of about 120 defects by 0.2% on average and 3% at most. Harder PAW files at 950 eV changed 115 defects' modes by 0.5% on average and 7% at most. Moving every atom changed three defects' by at most 0.2%. A mode near a band's edge can count as local in one cell and not in another, and one can be missed if it's weakly localised, above all in a gap, or if it lies mostly on a displaced neighbour. Under 1,000 cm⁻¹ HSE06's values, which come from its forces, are now and then rough. ", "definitions": "A local mode here lies outside the perfect crystal's phonon bands (over 1% above their top, or in a gap and 2.5% clear of them), and has at least 30% of its kinetic energy on the light atoms and their neighbours. The defect's other atoms may have modes of their own, which are given apart, and only where they were calculated and lie over 2% above the bands. The point group is that of the atoms within about 3 Å of the defect, to 0.05 Å. Modes that it makes degenerate are given as one, at their mean, since the cell's shape and its k-points can split them, and can lower the point group too. Wavenumbers are harmonic unless they're called anharmonic, and are for each element's commonest isotope. Whether a mode shows in infrared absorption or Raman scattering isn't calculated. A light atom's force constants and own wavenumbers are with every other atom held, along its three principal axes, and aren't lines of a spectrum. Its quartiles are those of the wavenumbers among which its kinetic energy along that axis is shared once all atoms move. Inside the host's bands these are rough, since they rest mostly on the perfect crystal's force constants, and are no sharp lines. A small v is a vacancy.", "structure_in_r²SCAN": {"shape": "One P lies on a 4-fold site of Si, with 4 O at 1.53 Å.", "point_group": "C2", "atoms_Å": {"P#1": "0.000 0.000 0.000", "O#2": "1.369 0.253 0.631", "O#3": "-0.467 1.317 -0.619", "O#4": "-0.976 -0.478 1.082", "O#5": "0.085 -1.068 -1.097"}, "largest_force_left_eV/Å": 0.006}, "electrons_in_r²SCAN": {"net_spin_μB": 0, "least_gap_within_one_spin_at_the_k_point_eV": 7.05, "energies_of_other_net_spins_above_it_unrelaxed_eV": {"2 μB": 7.06}}, "top_of_the_host's_phonon_bands_in_r²SCAN": "1226 cm⁻¹, from the force constants of a perfect cell of 144 sites. Those lack the long-range field of the longest longitudinal optical waves, which may lie higher, or in a gap. Without that field a gap among the optical bands can also close, and a mode in it then isn't listed.", "local_modes": "In r²SCAN none was found about P#1, whose motion is shared among the host's own modes, or only weakly localised.", "light_atoms_in_r²SCAN": [{"atom": "P#1", "neighbours_Å": {"O#2": 1.528, "O#3": 1.529, "O#4": 1.533, "O#5": 1.534}, "principal_axes": [{"axis": "-0.78 0.43 -0.46", "force_constant_eV/Å²": 69.3, "own_wavenumber_cm⁻¹": 780, "quartiles_cm⁻¹": [390, 720, 1120]}, {"axis": "-0.41 0.21 0.89", "force_constant_eV/Å²": 65.7, "own_wavenumber_cm⁻¹": 759, "quartiles_cm⁻¹": [390, 730, 1110]}, {"axis": "0.48 0.88 0.01", "force_constant_eV/Å²": 64.2, "own_wavenumber_cm⁻¹": 751, "quartiles_cm⁻¹": [240, 760, 810]}]}], "own_wavenumber_of_P#1_along_its_stiffest_axis": {"by_method_cm⁻¹": {"r²SCAN": 780, "HSE06": 790, "PBEsol": 760, "RPBE": 749}, "methods'_range_as_%_of_their_mean": 5.4}, "bonds_by_method_Å": {"mean from P#1 to O#2, O#3, O#4 and O#5": {"r²SCAN": 1.531, "HSE06": 1.528, "PBEsol": 1.541, "RPBE": 1.55}}, "host_crystal": {"primitive_cell_Å": ["4.9192 0.0000 0.0000", "-2.4596 4.2602 0.0000", "0.0000 0.0000 5.4160"], "supercell_matrices": {"72 sites": [[-1, -2, -1], [1, 2, -1], [2, 0, -1]]}}, "run_times": ["r²SCAN relaxation, force constants and local modes, in VASP, in the small cell (72 atoms): 1,801 s on 16 vCPUs (Intel Xeon).", "HSE06 relaxation and displacements, in VASP, in the small cell (72 atoms): 1,087 s on 16 vCPUs (AMD EPYC).", "PBEsol relaxation and displacements, in VASP, in the small cell (72 atoms): 177 s on 16 vCPUs (AMD EPYC).", "RPBE relaxation and displacements, in VASP, in the small cell (72 atoms): 342 s on 16 vCPUs (AMD EPYC).", "r²SCAN single point at another spin, in VASP, in the small cell (72 atoms): 106 s on 16 vCPUs (AMD EPYC)."]}